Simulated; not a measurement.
{"formula": "K2LaNb6Cl18", "space_group": "R-3", "property": "band gap", "method": {"name": "HSE06, without phonons or spin–orbit coupling", "program": "dft", "known_error": "We have no test on such magnets, and in our tests on 44 magnetic insulators of 3d metals HSE06 missed the measured gap by 0.7 eV on average."}, "notes": ["The least direct gap is taken within one spin.", "An atomic sphere holds only a third to three quarters of a 4d or 5d ion's spin.", "Coordinates of k are in the reciprocal axes of the conventional cell.", "The remaining notes are on the crystal's structure and ground state.", "r²SCAN can choose the wrong magnetic order, or give one to a crystal that really has none."], "structure": {"cell": {"a": 9.442, "c": 25.891}, "sites": [["K", "6c", 0, 0, 0.2799], ["La", "3a", 0, 0, 0], ["Nb", "18f", 0.0351, 0.1956, 0.5438], ["Cl", "18f", 0.0382, 0.2621, 0.9384], ["Cl", "18f", 0.0408, 0.226, 0.3909], ["Cl", "18f", 0.0624, 0.2458, 0.1672]], "relaxed_in": "r²SCAN", "starting_structure": "a guess, made by putting other elements into another crystal's structure, and relaxing or resizing it with learned potentials"}, "values": {"band_gap_eV": 0.89, "gap_type": "between opposite spins", "valence_top_at": "zone-boundary point k = (0, 0.5, 1)", "conduction_bottom_at": "zone-boundary point k = (0, 0, 1.5)", "least_direct_gap_eV": 0.94, "least_direct_gap_at": "zone-boundary point k = (0, 0.5, 1)", "sizes_of_the_largest_moments_within_atomic_spheres_μB": {"Nb": 0.11}}, "ground_state": {"method": "r²SCAN", "program": "dft", "energy_above_hull_meV_per_atom": 12, "band_gap_eV": 0.37, "magnetic_order": "ferromagnetic", "kind_of_order_is_decided_in_this_method": false}, "notes_on_the_results": {"notes": ["The valence top is in the majority spin, and the conduction bottom in the other."]}, "run_times": {"this_property": ["HSE06 single point with band energies (27 atoms, 16 k-points, bands at 3 k-points, spin-polarised): 2.5 min on 16 vCPUs (Intel Xeon).", "PBEsol+U single point (27 atoms, 9 k-points, spin-polarised): 50 s on 4 vCPUs (Intel Xeon).", "HSE06 single point (27 atoms, 16 k-points, spin-polarised): 51 s on 16 vCPUs (Intel Xeon).", "Together these used 57 vCPU-minutes."]}}